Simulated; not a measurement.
{"material": "Fm-3m Cs₂PbCl₆(100) on P4/mbm KAlF₄(001)", "family": "junctions of semiconductors and insulators", "design": {"substrate": "KAlF4", "film": "Cs2PbCl6", "fit": 1}, "method": "One abrupt interface between two stoichiometric slabs in vacuum, at 0 K, with the film strained to the substrate. Indices are on the axes of each space group's standard setting. Each crystal was relaxed beforehand in r²SCAN+rVV10 in VASP. The learned potential PET-MAD ranked its faces and endings, and with D3 chose the arrangement, and but for magnetic metals and some other magnets set the film's thinning and inner displacements and each slab's far face, which DFT holds as they are. r²SCAN+rVV10 in our DFT code (PAW, 480 eV, dipole correction) relaxed up to 6 Å on each side of the interface, and the same atoms of each slab alone, for up to three pairs of endings. The values are those of the pair with the highest work of separation less the cost of its two cuts, which is the potential's less what the bare slabs gain in DFT. Band edges are those of the unstrained bulk crystals in HSE06, plus any spin–orbit shift from r²SCAN in VASP, lined up by the atoms' potentials in each slab's middle, and followed to the interface along any field there.", "check_against_measurements": {"summary": "The valence offsets were compared with published measurements on 103 pairs, whatever face was measured, and the conduction offsets on 40, many of them derived from measured gaps. They were 0.91 and 0.93 eV off (root mean square). Half of the valence offsets were within 0.38 eV, but 19 missed by over 1 eV, and the worst by 3.9 eV. Sorted afterwards, those with a face that is said to be made neutral by a partly filled plane, or with a warning of a field, did no better than predicting no change, and those with a gap of over 6 eV were about 1.2 eV off. The work and the dipole are unchecked. About a fifth of the library was added after this comparison: most of its magnets, ordered alloys and semimetals, every crystal of over 24 atoms, and those with Pr, Nd or a noble gas.", "properties": {"valence offset": {"bar": "missed, with a mean error in a change of 0.92 eV, against a bar of 0.35 and 1.76 for predicting no change", "least_change_taken_as_resolved": "0.95 eV"}, "conduction offset": {"bar": "missed, with a mean error in a change of 0.70 eV, against a bar of 0.35 and 1.42 for predicting no change", "least_change_taken_as_resolved": "0.95 eV"}}}, "known_limit": "Our DFT code often warns that a k-mesh, which is shifted off Γ, lacks the crystal's symmetry. For 107 bulk crystals with that warning, the HSE06 gaps were within 0.1 eV of VASP's. Its effect on the slabs is untested.", "warnings": ["Nothing tests how far the two crystals would react in time, or whether this interface could be grown. Other faces, endings or oxygen contents can give very different values."], "caution": "Some of these results are doubtful; see the notes after them.", "substrate": {"formula": "KAlF4", "space_group": "P4/mbm", "lattice_lengths_A": [4.982, 4.982, 6.124], "face": "(001)", "cells_in_the_ending": 1, "outer_planes_before_relaxing": "K, F₂ at 1.3 Å (the cut goes through a plane of K₂, and leaves it partly filled, with K)", "on_the_relaxed_bare_face": "each element's outermost atom lies at a depth of 0.0 Å for K, 0.6 Å for F and 2.4 Å for Al", "hse06_gap_eV": 9.7, "r2scan_rvv10_gap_without_spin_orbit_coupling_eV": 8.24, "spin_orbit_coupling_included": false, "bare_ionisation_energy_eV": 7.91, "bare_electron_affinity_eV": -1.78}, "film": {"formula": "Cs2PbCl6", "space_group": "Fm-3m", "lattice_lengths_A": [10.377, 10.377, 10.377], "face": "(100)", "cells_in_the_ending": 1, "outer_planes_before_relaxing": "CsCl, PbCl₄ at 2.6 Å (the cut goes through a plane of Cs₂Cl₂, and leaves it partly filled, with CsCl)", "on_the_relaxed_bare_face": "each element's outermost atom lies at a depth of 0.0 Å for Cl, 0.3 Å for Cs and 2.6 Å for Pb", "note": "The lattice lengths are the unstrained crystal's, and the bare levels the strained film's.", "hse06_gap_eV": 2.42, "r2scan_rvv10_gap_without_spin_orbit_coupling_eV": 1.59, "spin_orbit_coupling_included": true, "bare_ionisation_energy_eV": 6.71, "bare_electron_affinity_eV": 4.28}, "fit": "1 cell of Cs₂PbCl₆(100) on 2 of KAlF₄(001), with [011] along [110], in 49.6 Å² and 108 atoms; the film is strained by −4.0% and −4.0% in the plane and +4.0% along its normal", "values": {"valence_offset_eV": 1.74, "conduction_offset_eV": -5.54, "work_of_separation_J_per_m2": 0.15, "shortest_distance_across_A": 3.12, "interface_dipole_eV": 0.53, "alignment": "straddling (type I), with the lower conduction edge in Cs₂PbCl₆ and the higher valence edge in Cs₂PbCl₆"}, "standard_errors": {}, "definitions": {"valence_offset_eV": "The film's valence edge less the substrate's.", "conduction_offset_eV": "The film's conduction edge less the substrate's.", "work_of_separation_J_per_m2": "The energy to part the interface into two relaxed slabs, with the film still strained.", "shortest_distance_across_A": "The shortest distance between an atom of the substrate and one of the film.", "interface_dipole_eV": "How far joining raises the film's levels against the substrate's, from where a common vacuum level puts them."}, "search": ["the learned potential PET-MAD, with D3's dispersion, relaxed 32 placings, and has a work of separation of 0.17 J/m² for this one", "KAlF₄ ends, before relaxing and in one cell of its face, in K, F₂ at 1.3 Å (the cut goes through a plane of K₂, and leaves it partly filled, with K)", "Cs₂PbCl₆ ends, before relaxing and in one cell of its face, in CsCl, PbCl₄ at 2.6 Å (the cut goes through a plane of Cs₂Cl₂, and leaves it partly filled, with CsCl)"], "other_endings": [], "bonding": "shortest distance across 3.12 Å (Cl–F, the film's atom first); contacts within 1.17 times their covalent radii and 0.7 Å of both atoms' shortest: Cs–F 2.0 per nm² at 3.13 Å, Cl–K 2.0 per nm² at 3.13 Å, Cs–K 4.0 per nm² at 3.64–3.68 Å", "structure": {"cell_A": [[4.982, 4.982, 0.0], [-4.982, 4.982, 0.0], [0.0, 0.0, 56.0]], "symbols": "K F F Al Al F F F F F F K K F F Al Al F F F F F F K K F F Al Al F F F F F F K K F F Al Al F F F F F F K K F F Al Al F F F F F F K K F F Al Al F F F F F F K Cs Cl Pb Cl Cl Cl Cl Cl Cs Cs Cl Pb Cl Cl Cl Cl Cl Cs Cs Cl Pb Cl Cl Cl Cl Cl Cs Cs Cl Pb Cl Cl Cl Cl Cl Cs", "substrate_atoms": 72, "positions_from_the_learned_potential_A": [[-0.01, 2.48, 7.52], [4.96, 4.97, 8.18], [2.48, 2.5, 8.18], [4.97, 4.98, 9.95], [2.48, 2.49, 9.95], [-0.96, 6.52, 9.95], [0.94, 3.44, 9.95], [3.44, 4.02, 9.97], [-3.46, 5.95, 9.95], [-0.0, 0.01, 11.72], [2.48, 2.48, 11.72], [0.0, 2.49, 13.03], [-2.49, 4.98, 13.03], [0.0, 0.0, 14.33], [2.49, 2.49, 14.33], [0.0, 0.0, 16.09], [2.49, 2.49, 16.09], [-0.94, 6.53, 16.09], [0.94, 3.44, 16.09], [3.44, 4.04, 16.09], [-3.44, 5.93, 16.09], [0.0, 0.0, 17.86], [2.49, 2.49, 17.86], [0.0, 2.49, 19.16], [-2.49, 4.98, 19.16], [0.1, 9.83, 20.44], [2.42, 2.59, 20.42], [0.02, 0.04, 22.2], [-2.45, 7.5, 22.19], [-0.92, 6.54, 22.02], [1.0, 3.48, 22.35], [3.47, 4.06, 22.19], [-3.4, 5.96, 22.15], [-0.09, 0.25, 23.93], [-2.35, 7.42, 23.94], [-2.59, 5.03, 24.66], [-0.01, 7.47, 7.52], [-0.02, 4.97, 8.18], [-2.5, 2.5, 8.18], [-0.01, 4.98, 9.95], [2.48, 7.47, 9.95], [-0.96, 1.54, 9.95], [0.94, 8.42, 9.95], [-1.54, 4.02, 9.97], [1.52, 5.95, 9.95], [-0.0, 4.99, 11.72], [2.48, 7.47, 11.72], [0.0, 7.47, 13.03], [2.49, 4.98, 13.03], [0.0, 4.98, 14.33], [-2.49, 2.49, 14.33], [0.0, 4.98, 16.09], [-2.49, 2.49, 16.09], [-0.94, 1.55, 16.09], [0.94, 8.42, 16.09], [-1.55, 4.04, 16.09], [1.55, 5.93, 16.09], [0.0, 4.98, 17.86], [-2.49, 2.49, 17.86], [0.0, 7.47, 19.16], [2.49, 4.98, 19.16], [0.1, 4.9, 20.46], [2.34, 7.59, 20.47], [0.03, 5.01, 22.24], [-2.47, 2.52, 22.24], [-0.94, 1.57, 21.94], [1.0, 8.49, 22.45], [-1.51, 4.06, 22.22], [1.58, 5.96, 22.25], [-0.04, 5.1, 24.0], [-2.29, 2.42, 24.01], [2.49, 4.82, 24.71], [-1.95, 7.41, 48.23], [0.49, 4.88, 48.48], [0.45, 4.84, 45.89], [0.48, 7.36, 45.84], [0.45, 2.32, 45.9], [2.97, 4.83, 45.83], [-2.06, 4.87, 45.89], [0.44, 4.83, 43.32], [-2.04, 2.35, 43.16], [-2.04, 7.33, 43.13], [-4.53, 4.84, 43.0], [-4.53, 4.84, 40.43], [0.49, 2.38, 40.43], [0.41, 7.3, 40.43], [-2.01, 4.8, 40.43], [2.91, 4.88, 40.43], [-4.53, 4.84, 37.86], [-2.04, 7.33, 37.74], [-2.04, 2.35, 37.73], [0.45, 4.84, 37.61], [0.45, 4.84, 35.04], [0.49, 7.36, 35.04], [0.41, 2.32, 35.04], [2.97, 4.8, 35.04], [-2.07, 4.88, 35.04], [0.45, 4.84, 32.46], [-2.03, 2.34, 32.37], [-2.04, 7.33, 32.33], [-4.52, 4.83, 32.17], [-4.54, 4.82, 29.62], [0.42, 2.37, 29.63], [0.53, 7.28, 29.61], [-2.01, 4.92, 29.53], [2.9, 4.8, 29.58], [-4.64, 4.77, 26.99], [-1.92, 2.43, 27.24]], "relaxed_positions_A": [[-0.01, 2.48, 7.52], [4.96, 4.97, 8.18], [2.48, 2.5, 8.18], [4.97, 4.98, 9.95], [2.48, 2.49, 9.95], [-0.96, 6.52, 9.95], [0.94, 3.44, 9.95], [3.44, 4.02, 9.97], [-3.46, 5.95, 9.95], [-0.0, 0.01, 11.72], [2.48, 2.48, 11.72], [0.0, 2.49, 13.03], [-2.49, 4.98, 13.03], [0.0, 0.0, 14.33], [2.49, 2.49, 14.33], [0.0, 0.0, 16.09], [2.49, 2.49, 16.09], [-0.94, 6.53, 16.09], [0.94, 3.44, 16.09], [3.44, 4.04, 16.09], [-3.44, 5.93, 16.09], [0.0, 0.0, 17.86], [2.49, 2.49, 17.86], [0.0, 2.49, 19.16], [-2.49, 4.98, 19.16], [0.1, 9.84, 20.46], [2.41, 2.59, 20.44], [0.02, 0.04, 22.21], [-2.46, 7.5, 22.2], [-0.92, 6.54, 22.03], [1.0, 3.49, 22.38], [3.46, 4.07, 22.21], [-3.41, 5.96, 22.18], [-0.09, 0.24, 23.95], [-2.33, 7.42, 23.96], [-2.59, 5.03, 24.62], [-0.01, 7.47, 7.52], [-0.02, 4.97, 8.18], [-2.5, 2.5, 8.18], [-0.01, 4.98, 9.95], [2.48, 7.47, 9.95], [-0.96, 1.54, 9.95], [0.94, 8.42, 9.95], [-1.54, 4.02, 9.97], [1.52, 5.95, 9.95], [-0.0, 4.99, 11.72], [2.48, 7.47, 11.72], [0.0, 7.47, 13.03], [2.49, 4.98, 13.03], [0.0, 4.98, 14.33], [-2.49, 2.49, 14.33], [0.0, 4.98, 16.09], [-2.49, 2.49, 16.09], [-0.94, 1.55, 16.09], [0.94, 8.42, 16.09], [-1.55, 4.04, 16.09], [1.55, 5.93, 16.09], [0.0, 4.98, 17.86], [-2.49, 2.49, 17.86], [0.0, 7.47, 19.16], [2.49, 4.98, 19.16], [0.11, 4.89, 20.48], [2.33, 7.58, 20.5], [0.03, 5.01, 22.25], [-2.47, 2.52, 22.26], [-0.95, 1.57, 21.98], [1.0, 8.49, 22.47], [-1.52, 4.06, 22.24], [1.57, 5.96, 22.28], [-0.06, 5.1, 24.01], [-2.3, 2.43, 24.04], [2.46, 4.83, 24.66], [-1.94, 7.41, 48.18], [0.51, 4.87, 48.42], [0.47, 4.83, 45.83], [0.49, 7.35, 45.78], [0.47, 2.31, 45.85], [2.99, 4.83, 45.77], [-2.05, 4.86, 45.83], [0.46, 4.82, 43.26], [-2.02, 2.34, 43.1], [-2.02, 7.32, 43.07], [-4.51, 4.83, 42.94], [-4.52, 4.83, 40.38], [0.5, 2.37, 40.37], [0.43, 7.3, 40.38], [-2.0, 4.79, 40.38], [2.93, 4.87, 40.38], [-4.51, 4.83, 37.8], [-2.02, 7.32, 37.68], [-2.02, 2.34, 37.68], [0.47, 4.83, 37.55], [0.47, 4.83, 34.98], [0.5, 7.35, 34.98], [0.43, 2.31, 34.98], [2.98, 4.79, 34.98], [-2.05, 4.87, 34.98], [0.47, 4.83, 32.41], [-2.02, 2.34, 32.3], [-2.02, 7.32, 32.27], [-4.51, 4.82, 32.15], [-4.52, 4.82, 29.58], [0.48, 2.36, 29.61], [0.5, 7.28, 29.6], [-1.99, 4.85, 29.57], [2.92, 4.85, 29.58], [-4.6, 4.78, 27.0], [-1.89, 2.44, 27.14]], "largest_force_eV_per_A": 0.041}, "notes_on_the_results": {"warnings": ["KAlF₄'s bare levels, and so the dipole, are those of its partly filled plane, and may be far from a real surface's. So may the line-up, where the crystals hardly bond.", "Cs₂PbCl₆'s bare levels, and so the dipole, are those of its partly filled plane, and may be far from a real surface's. So may the line-up, where the crystals hardly bond."]}, "run_times": ["structure search with the learned potential PET-MAD and D3 (108 atoms): 320 s on 16 vCPUs (AMD EPYC).", "r²SCAN+rVV10 potentials and edges of a bulk crystal in our DFT code, 2 runs (9 to 12 atoms): 6 to 11 s each on 16 vCPUs (AMD EPYC).", "HSE06 band edges of a bulk crystal in our DFT code, 2 runs (9 to 12 atoms): 6 to 17 s each on 16 vCPUs (AMD EPYC, Intel Xeon).", "r²SCAN+rVV10 relaxation of a slab in our DFT code, 3 runs (36 to 108 atoms): 29 to 172 s each on 16 vCPUs (Intel Xeon).", "r²SCAN+rVV10 single point of a slab in our DFT code, 3 runs (36 to 108 atoms): 39 to 146 s each on 16 vCPUs (Intel Xeon)."]}